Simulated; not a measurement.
{"material": "Pbcn Rh₂O₃(001) on Fm-3m ZrO₂(110)", "family": "junctions of semiconductors and insulators", "design": {"substrate": "ZrO2 Fm-3m", "film": "Rh2O3", "fit": 1}, "method": "One abrupt interface between two stoichiometric slabs in vacuum, at 0 K, with the film strained to the substrate. Indices are on the axes of each space group's standard setting. Each crystal was relaxed beforehand in r²SCAN+rVV10 in VASP. The learned potential PET-MAD ranked its faces and endings, and with D3 chose the arrangement, and but for magnetic metals and some other magnets set the film's thinning and inner displacements and each slab's far face, which DFT holds as they are. r²SCAN+rVV10 in our DFT code (PAW, 480 eV, dipole correction) relaxed up to 6 Å on each side of the interface, and the same atoms of each slab alone, for up to three pairs of endings. The values are those of the pair with the highest work of separation less the cost of its two cuts, which is the potential's less what the bare slabs gain in DFT. Band edges are those of the unstrained bulk crystals in HSE06, plus any spin–orbit shift from r²SCAN in VASP, lined up by the atoms' potentials in each slab's middle, and followed to the interface along any field there.", "check_against_measurements": {"summary": "The valence offsets were compared with published measurements on 103 pairs, whatever face was measured, and the conduction offsets on 40, many of them derived from measured gaps. They were 0.91 and 0.93 eV off (root mean square). Half of the valence offsets were within 0.38 eV, but 19 missed by over 1 eV, and the worst by 3.9 eV. Sorted afterwards, those with a face that is said to be made neutral by a partly filled plane, or with a warning of a field, did no better than predicting no change, and those with a gap of over 6 eV were about 1.2 eV off. The work and the dipole are unchecked. About a fifth of the library was added after this comparison: most of its magnets, ordered alloys and semimetals, every crystal of over 24 atoms, and those with Pr, Nd or a noble gas.", "properties": {"valence offset": {"bar": "missed, with a mean error in a change of 0.92 eV, against a bar of 0.35 and 1.76 for predicting no change", "least_change_taken_as_resolved": "0.95 eV"}, "conduction offset": {"bar": "missed, with a mean error in a change of 0.70 eV, against a bar of 0.35 and 1.42 for predicting no change", "least_change_taken_as_resolved": "0.95 eV"}}}, "known_limit": "Our DFT code often warns that a k-mesh, which is shifted off Γ, lacks the crystal's symmetry. For 107 bulk crystals with that warning, the HSE06 gaps were within 0.1 eV of VASP's. Its effect on the slabs is untested.", "warnings": ["Nothing tests how far the two crystals would react in time, or whether this interface could be grown. Other faces, endings or oxygen contents can give very different values."], "caution": "Some of these results are doubtful; see the notes after them.", "substrate": {"formula": "ZrO2", "space_group": "Fm-3m", "lattice_lengths_A": [5.081, 5.081, 5.081], "face": "(110)", "cells_in_the_ending": 1, "outer_planes_before_relaxing": "ZrO₂, ZrO₂ at 1.8 Å", "on_the_relaxed_bare_face": "each element's outermost atom lies at a depth of 0.0 Å for O and 0.3 Å for Zr", "hse06_gap_eV": 5.0, "r2scan_rvv10_gap_without_spin_orbit_coupling_eV": 3.89, "spin_orbit_coupling_included": true, "bare_ionisation_energy_eV": 6.54, "bare_electron_affinity_eV": 1.55}, "film": {"formula": "Rh2O3", "space_group": "Pbcn", "lattice_lengths_A": [7.244, 5.177, 5.38], "face": "(001)", "cells_in_the_ending": 1, "outer_planes_before_relaxing": "O, O₂ at 0.7 Å, Rh₂ at 1.2 Å, Rh₂ at 1.5 Å (the cut goes through a plane of O₂, and leaves it partly filled, with O)", "on_the_relaxed_bare_face": "each element's outermost atom lies at a depth of 0.0 Å for O and 1.0 Å for Rh", "note": "The lattice lengths are the unstrained crystal's, and the bare levels the strained film's.", "hse06_gap_eV": 2.56, "r2scan_rvv10_gap_without_spin_orbit_coupling_eV": 0.99, "spin_orbit_coupling_included": true, "bare_ionisation_energy_eV": 7.49, "bare_electron_affinity_eV": 4.93}, "fit": "1 cell of Rh₂O₃(001) on 2 of ZrO₂(110), with [010] along [001], in 36.5 Å² and 156 atoms; the film is strained by −0.8% and −1.9% in the plane and +1.3% along its normal", "values": {"valence_offset_eV": 0.58, "conduction_offset_eV": -1.85, "work_of_separation_J_per_m2": 1.75, "shortest_distance_across_A": 1.96, "interface_dipole_eV": 1.53, "alignment": "straddling (type I), with the lower conduction edge in Rh₂O₃ and the higher valence edge in Rh₂O₃"}, "standard_errors": {}, "definitions": {"valence_offset_eV": "The film's valence edge less the substrate's.", "conduction_offset_eV": "The film's conduction edge less the substrate's.", "work_of_separation_J_per_m2": "The energy to part the interface into two relaxed slabs, with the film still strained.", "shortest_distance_across_A": "The shortest distance between an atom of the substrate and one of the film.", "interface_dipole_eV": "How far joining raises the film's levels against the substrate's, from where a common vacuum level puts them."}, "search": ["the learned potential PET-MAD, with D3's dispersion, relaxed 32 placings, and has a work of separation of 1.70 J/m² for this one", "ZrO₂ ends, before relaxing and in one cell of its face, in ZrO₂, ZrO₂ at 1.8 Å", "Rh₂O₃ ends, before relaxing and in one cell of its face, in O, O₂ at 0.7 Å, Rh₂ at 1.2 Å, Rh₂ at 1.5 Å (the cut goes through a plane of O₂, and leaves it partly filled, with O)"], "other_endings": [], "bonding": "shortest distance across 1.96 Å (Rh–O, the film's atom first); contacts within 1.17 times their covalent radii and 0.7 Å of both atoms' shortest: Rh–O 2.7 per nm² at 1.96 Å, O–Zr 5.5 per nm² at 2.02–2.38 Å", "structure": {"cell_A": [[0.0, 5.081, 0.0], [-7.185, 0.0, 0.0], [0.0, 0.0, 57.6]], "symbols": "Zr O O Zr O O Zr O O Zr O O Zr O O Zr O O Zr O O Zr O O Zr O O Zr O O Zr O O Zr O O Zr O O Zr O O Zr O O Zr O O Zr O O Zr O O Zr O O Zr O O Zr O O Zr O O O O O Rh Rh Rh Rh O O O O O O Rh Rh Rh Rh O O O O O O Rh Rh Rh Rh O O O O O O Rh Rh Rh Rh O O O O O O Rh Rh Rh Rh O O O O O O Rh Rh Rh Rh O O O O O O Rh Rh Rh Rh O O O O O O Rh Rh Rh Rh O O O O O O Rh Rh Rh Rh O O O", "substrate_atoms": 66, "positions_from_the_learned_potential_A": [[-3.59, 5.08, 7.05], [-1.8, 1.23, 6.78], [-1.8, 3.86, 6.78], [-1.79, 2.54, 8.44], [-3.59, 3.8, 8.62], [-3.59, 1.27, 8.62], [-3.59, 0.0, 10.49], [-1.8, 1.27, 10.41], [-1.8, 3.82, 10.41], [-1.8, 2.54, 12.2], [-3.59, 3.81, 12.2], [-3.59, 1.27, 12.2], [-3.59, 0.0, 14.0], [-1.8, 1.27, 14.0], [-1.8, 3.81, 14.0], [-1.8, 2.54, 15.8], [-3.59, 3.81, 15.8], [-3.59, 1.27, 15.8], [-3.59, 0.0, 17.59], [-1.8, 1.27, 17.59], [-1.8, 3.81, 17.59], [-1.8, 2.54, 19.39], [-3.59, 3.81, 19.39], [-3.59, 1.27, 19.39], [-3.56, 0.0, 21.16], [-1.79, 1.12, 21.02], [-1.8, 3.72, 21.31], [-1.78, 2.69, 23.22], [-3.85, 3.97, 23.12], [-3.48, 1.43, 22.88], [-3.61, 0.24, 24.69], [-1.79, 1.44, 24.83], [-1.8, 4.07, 24.66], [-7.18, 5.08, 7.05], [-5.39, 1.23, 6.78], [-5.39, 3.86, 6.78], [-5.39, 2.54, 8.44], [-7.18, 3.8, 8.62], [-7.18, 1.27, 8.62], [-0.0, 0.0, 10.49], [-5.39, 1.27, 10.41], [-5.39, 3.82, 10.41], [-5.39, 2.54, 12.2], [0.0, 3.81, 12.2], [0.0, 1.27, 12.2], [0.0, 0.0, 14.0], [-5.39, 1.27, 14.0], [-5.39, 3.81, 14.0], [-5.39, 2.54, 15.8], [0.0, 3.81, 15.8], [0.0, 1.27, 15.8], [0.0, 0.0, 17.59], [-5.39, 1.27, 17.59], [-5.39, 3.81, 17.59], [-5.39, 2.54, 19.39], [0.0, 3.81, 19.39], [0.0, 1.27, 19.39], [-0.03, 0.0, 21.17], [-5.4, 1.19, 21.23], [-5.39, 3.75, 21.1], [-5.39, 2.5, 22.89], [-6.95, 3.97, 23.13], [-0.1, 1.41, 22.93], [-0.07, 0.21, 24.75], [-5.37, 1.5, 24.67], [-5.49, 4.33, 25.61], [-2.64, 0.86, 50.82], [-4.0, 3.58, 50.21], [-5.43, 1.07, 50.19], [-0.03, 1.88, 49.69], [-2.19, 4.37, 49.78], [-5.71, 4.32, 49.51], [-3.68, 1.79, 49.52], [-1.82, 2.54, 48.95], [-0.41, 5.04, 49.04], [-6.45, 2.85, 48.25], [-2.94, 0.25, 48.24], [-5.44, 0.01, 47.47], [-4.02, 2.53, 47.51], [-2.17, 1.81, 47.07], [-0.1, 4.36, 47.08], [-3.71, 4.34, 46.72], [-5.75, 1.82, 46.72], [-0.43, 1.1, 46.27], [-1.85, 3.63, 46.27], [-6.54, 3.37, 45.53], [-2.94, 0.82, 45.52], [-4.03, 3.64, 44.8], [-5.45, 1.1, 44.81], [-0.11, 1.81, 44.34], [-2.18, 4.36, 44.33], [-5.77, 4.37, 44.0], [-3.71, 1.82, 44.0], [-1.85, 2.54, 43.54], [-0.44, 5.08, 43.53], [-6.54, 2.82, 42.81], [-2.94, 0.28, 42.8], [-5.45, 0.0, 42.07], [-4.03, 2.54, 42.08], [-2.18, 1.83, 41.61], [-0.12, 4.36, 41.61], [-3.71, 4.36, 41.28], [-5.77, 1.82, 41.28], [-0.44, 1.1, 40.82], [-1.86, 3.64, 40.81], [-6.53, 3.36, 40.08], [-2.94, 0.82, 40.08], [-4.03, 3.64, 39.35], [-5.45, 1.1, 39.36], [-0.11, 1.81, 38.89], [-2.18, 4.36, 38.88], [-5.77, 4.37, 38.55], [-3.71, 1.82, 38.55], [-1.85, 2.54, 38.09], [-0.44, 5.08, 38.08], [-6.54, 2.82, 37.36], [-2.94, 0.28, 37.35], [-5.45, 0.0, 36.62], [-4.03, 2.54, 36.63], [-2.18, 1.83, 36.16], [-0.12, 4.36, 36.16], [-3.71, 4.36, 35.83], [-5.77, 1.82, 35.83], [-0.44, 1.1, 35.37], [-1.86, 3.64, 35.36], [-6.53, 3.36, 34.63], [-2.94, 0.82, 34.63], [-4.03, 3.64, 33.9], [-5.45, 1.1, 33.91], [-0.11, 1.81, 33.44], [-2.18, 4.36, 33.43], [-5.77, 4.37, 33.1], [-3.71, 1.82, 33.1], [-1.85, 2.54, 32.64], [-0.44, 5.08, 32.63], [-6.53, 2.81, 31.91], [-2.95, 0.28, 31.91], [-5.45, 0.0, 31.17], [-4.03, 2.54, 31.17], [-2.17, 1.83, 30.72], [-0.13, 4.36, 30.72], [-3.72, 4.37, 30.38], [-5.78, 1.81, 30.35], [-0.44, 1.08, 29.95], [-1.85, 3.65, 29.94], [-6.57, 3.36, 29.19], [-2.95, 0.85, 29.2], [-4.06, 3.64, 28.49], [-5.49, 1.08, 28.38], [-0.14, 1.86, 27.94], [-2.2, 4.36, 28.0], [-5.84, 4.22, 27.57], [-3.72, 1.84, 27.71], [-1.88, 2.59, 27.31], [-0.44, 0.04, 27.06], [-3.24, 0.24, 26.69]], "relaxed_positions_A": [[-3.59, 5.08, 7.05], [-1.8, 1.23, 6.78], [-1.8, 3.86, 6.78], [-1.79, 2.54, 8.44], [-3.59, 3.8, 8.62], [-3.59, 1.27, 8.62], [-3.59, 0.0, 10.49], [-1.8, 1.27, 10.41], [-1.8, 3.82, 10.41], [-1.8, 2.54, 12.2], [-3.59, 3.81, 12.2], [-3.59, 1.27, 12.2], [-3.59, 0.0, 14.0], [-1.8, 1.27, 14.0], [-1.8, 3.81, 14.0], [-1.8, 2.54, 15.8], [-3.59, 3.81, 15.8], [-3.59, 1.27, 15.8], [-3.59, 0.0, 17.59], [-1.8, 1.27, 17.59], [-1.8, 3.81, 17.59], [-1.8, 2.54, 19.39], [-3.59, 3.81, 19.39], [-3.59, 1.27, 19.39], [-3.56, -0.01, 21.17], [-1.79, 1.08, 21.02], [-1.8, 3.69, 21.31], [-1.77, 2.7, 23.22], [-3.85, 3.96, 23.14], [-3.47, 1.44, 22.88], [-3.56, 0.25, 24.68], [-1.78, 1.44, 24.83], [-1.79, 4.06, 24.69], [-7.18, 5.08, 7.05], [-5.39, 1.23, 6.78], [-5.39, 3.86, 6.78], [-5.39, 2.54, 8.44], [-7.18, 3.8, 8.62], [-7.18, 1.27, 8.62], [-0.0, 0.0, 10.49], [-5.39, 1.27, 10.41], [-5.39, 3.82, 10.41], [-5.39, 2.54, 12.2], [0.0, 3.81, 12.2], [0.0, 1.27, 12.2], [0.0, 0.0, 14.0], [-5.39, 1.27, 14.0], [-5.39, 3.81, 14.0], [-5.39, 2.54, 15.8], [0.0, 3.81, 15.8], [0.0, 1.27, 15.8], [0.0, 0.0, 17.59], [-5.39, 1.27, 17.59], [-5.39, 3.81, 17.59], [-5.39, 2.54, 19.39], [0.0, 3.81, 19.39], [0.0, 1.27, 19.39], [-0.03, -0.01, 21.17], [-5.39, 1.15, 21.23], [-5.39, 3.71, 21.12], [-5.39, 2.48, 22.89], [-6.95, 3.96, 23.15], [-0.1, 1.4, 22.92], [-0.07, 0.19, 24.75], [-5.37, 1.45, 24.68], [-5.56, 4.26, 25.66], [-2.66, 0.94, 50.83], [-4.02, 3.66, 50.22], [-5.46, 1.14, 50.2], [-0.05, 1.96, 49.7], [-2.21, 4.44, 49.79], [-5.73, 4.39, 49.52], [-3.7, 1.87, 49.53], [-1.84, 2.61, 48.96], [-0.43, 5.12, 49.05], [-6.47, 2.93, 48.26], [-2.97, 0.32, 48.25], [-5.47, 0.09, 47.48], [-4.05, 2.61, 47.51], [-2.2, 1.89, 47.08], [-0.13, 4.44, 47.09], [-3.74, 4.42, 46.73], [-5.77, 1.89, 46.73], [-0.46, 1.17, 46.28], [-1.88, 3.71, 46.28], [-6.56, 3.45, 45.54], [-2.97, 0.89, 45.53], [-4.06, 3.71, 44.81], [-5.47, 1.18, 44.81], [-0.14, 1.89, 44.35], [-2.2, 4.44, 44.34], [-5.8, 4.44, 44.01], [-3.74, 1.89, 44.01], [-1.88, 2.62, 43.54], [-0.46, 5.16, 43.54], [-6.56, 2.89, 42.82], [-2.97, 0.35, 42.81], [-5.47, 0.08, 42.08], [-4.05, 2.62, 42.09], [-2.21, 1.9, 41.62], [-0.15, 4.43, 41.62], [-3.73, 4.43, 41.28], [-5.79, 1.9, 41.29], [-0.46, 1.17, 40.83], [-1.88, 3.72, 40.82], [-6.56, 3.44, 40.09], [-2.96, 0.9, 40.09], [-4.06, 3.71, 39.36], [-5.47, 1.18, 39.36], [-0.14, 1.89, 38.9], [-2.2, 4.44, 38.89], [-5.8, 4.44, 38.56], [-3.74, 1.89, 38.56], [-1.88, 2.62, 38.09], [-0.46, 5.16, 38.09], [-6.56, 2.89, 37.37], [-2.97, 0.35, 37.36], [-5.47, 0.08, 36.63], [-4.05, 2.62, 36.64], [-2.21, 1.9, 36.17], [-0.15, 4.43, 36.17], [-3.73, 4.43, 35.84], [-5.79, 1.9, 35.84], [-0.46, 1.17, 35.38], [-1.88, 3.72, 35.37], [-6.56, 3.44, 34.64], [-2.96, 0.9, 34.64], [-4.06, 3.71, 33.91], [-5.47, 1.18, 33.91], [-0.14, 1.89, 33.45], [-2.2, 4.44, 33.44], [-5.8, 4.44, 33.11], [-3.74, 1.89, 33.11], [-1.88, 2.62, 32.64], [-0.46, 5.16, 32.64], [-6.55, 2.89, 31.91], [-2.98, 0.35, 31.92], [-5.48, 0.08, 31.18], [-4.06, 2.62, 31.18], [-2.21, 1.9, 30.72], [-0.15, 4.43, 30.72], [-3.75, 4.44, 30.39], [-5.81, 1.88, 30.37], [-0.47, 1.16, 29.93], [-1.88, 3.71, 29.95], [-6.61, 3.44, 29.19], [-2.97, 0.91, 29.2], [-4.1, 3.69, 28.51], [-5.53, 1.11, 28.42], [-0.23, 1.91, 27.99], [-2.24, 4.4, 28.02], [-5.86, 4.34, 27.59], [-3.78, 1.88, 27.7], [-1.92, 2.65, 27.3], [-0.49, 0.09, 27.09], [-3.29, 0.26, 26.68]], "largest_force_eV_per_A": 0.062}, "notes_on_the_results": {"warnings": ["Alone, the slab of Rh₂O₃ has states deep in its gap, as a face that isn't fully reconstructed does. Its bare levels, the dipole and the work may therefore be far from a real surface's, and so may the line-up where the crystals hardly bond.", "The joined cell has next to no gap in r²SCAN, so the offsets depend on how the states there are filled."]}, "run_times": ["structure search with the learned potential PET-MAD and D3 (156 atoms): 389 s on 16 vCPUs (Intel Xeon).", "r²SCAN+rVV10 potentials and edges of a bulk crystal in our DFT code, 2 runs (3 to 20 atoms): 3 to 10 s each on 16 vCPUs (AMD EPYC).", "HSE06 band edges of a bulk crystal in our DFT code (3 atoms): 7 s on 16 vCPUs (Intel Xeon).", "HSE06 band edges of a bulk crystal in our DFT code (20 atoms): 6 s on 60 vCPUs (AMD EPYC).", "r²SCAN+rVV10 relaxation of a slab in our DFT code, 3 runs (66 to 156 atoms): 62 to 1,133 s each on 16 vCPUs (Intel Xeon).", "r²SCAN+rVV10 single point of a slab in our DFT code, 3 runs (66 to 156 atoms): 51 to 394 s each on 16 vCPUs (Intel Xeon)."]}